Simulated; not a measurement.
{"formula": "NaY3F10", "space_group": "Fm-3m", "property": "orbital make-up of the electronic states", "method": {"name": "r²SCAN, with Löwdin's projections of the states", "program": "our DFT code", "known_error": "In our tests on 61 crystals, our DFT code and VASP agreed within 0.05 eV on a centre and 1 point on a share nine times in ten, but another choice of orbitals often changes a share by 10 to 60% of itself, and typically moves a centre by 0.1 eV, or by 0.3 for an early metal's d and 0.7 for a metal's p."}, "notes": ["Our DFT code projects the states on free atoms' orbitals, made orthogonal by Löwdin's method, and our own script averages over energy, so counts and shares are approximate.", "A shell's centre is the mean energy of the middle 80% of its filled states, over all its element's atoms, and its marks are the means around their 10% and 90% points. Its count includes its share of the bonds, so a formally empty shell has one too.", "What a shell has below the lowest energy that is counted, as in the 2s bands of N, O and F, is left out, so its count can be short.", "Energies are from the valence-band top, and states are counted down to −12 eV. A shell may have gaps between its marks, so its centre is a mean and needn't be a level. Weight in a distant band can pull a mark far out, and the centre too.", "The shares of the highest filled and the lowest empty state are means over any states that are degenerate with them. Those within 0.3 eV can differ, since a flatter band nearby can outweigh that state.", "The d shell of Y is wide enough to take in part of the neighbours' states, so its weight in the filled states can be too high.", "The remaining notes are on the crystal's structure and ground state.", "The gap of a halide in r²SCAN is typically 25 to 35% too narrow, by our tests."], "caution": "Some of these results are doubtful; see the notes after them.", "structure": {"cell": {"a": 11.485}, "sites": [["Na", "8c", 0.25, 0.25, 0.25], ["Y", "24e", 0.2597, 0, 0], ["F", "32f", 0.386, 0.386, 0.386], ["F", "48h", 0, 0.1662, 0.1662]], "relaxed_in": "r²SCAN", "starting_structure": "a guess, made by putting other elements into another crystal's structure, and relaxing or resizing it with learned potentials"}, "values": {"filled_shells": {"Y 4d": {"electrons_per_atom": 1.0, "centre_eV": -2.23, "lower_mark_eV": -3.0, "upper_mark_eV": -1.1}, "F 2p": {"electrons_per_atom": 5.6, "centre_eV": -1.41, "lower_mark_eV": -2.8, "upper_mark_eV": -0.2}}, "shares_within_0.3_eV_of_the_valence_band_top_percent": {"F 2p": 98, "Y 4d": 1, "the rest": 1}, "shares_within_0.3_eV_of_the_conduction_band_bottom_percent": {"Y 4d": 36, "F 2p": 9, "the rest": 56}, "shares_of_the_highest_filled_state_percent": {"F 2p": 100}, "shares_of_the_lowest_empty_state_percent": {"Y 4d": 29, "F 2p": 6, "the rest": 64}}, "ground_state": {"method": "r²SCAN", "program": "our DFT code", "energy_above_hull_meV_per_atom": 44, "magnetic_order": "none"}, "notes_on_the_results": {"notes": ["The rest of the states lies in shells that aren't named, such as most elements' outer s, or in no orbital, as between the atoms. At the conduction-band bottom it is so large that the named shells are a poor description. Most metals' empty p shells aren't projected on, so their neighbours' counts and shares take in part of that weight."]}, "run_times": {"this_property": ["Our DFT code, r²SCAN single point with density of states (28 atoms, 4×4×4 k-mesh, 9×9×9 k-mesh for the density of states): 9 s on 16 vCPUs (AMD EPYC)."]}}